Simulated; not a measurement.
{"property": "how strain changes a point defect's energies", "host": "α-Al2O3", "formula": "Al2O3", "defect": "Pb on a site of Al", "symbol": "Pb_Al", "method": "Plane-wave PAW DFT, in a supercell of 190 sites with one k-point away from Γ, Gaussian smearing of 0.01 eV and no symmetry, at 0 K and without vibrations, dispersion or spin–orbit coupling. Each charge starts from its own lowest site, structure and spin, which a search of many sites, rebonded shapes and random moves had found in r²SCAN and HSE06, without strain. HSE06 relaxed the atoms to 0.005 eV/Å without strain, and to 0.01 at each strain of the series. DD-r²SCAN and r²SCAN each moved the atoms again, without strain. Each method has its own lattice and elastic constants, and its cutoff's middle is 510 eV in HSE06, 570 eV in DD-r²SCAN and 570 eV in r²SCAN. DD-r²SCAN is a dielectric-dependent global hybrid on r²SCAN, whose 32.2% of exact exchange is the inverse of r²SCAN's optical permittivity. G₀W₀ gives only the slope of the host's gap, on r²SCAN's orbitals and lattice and among 4×4×4 k-points. Each relaxed cell was searched for lower electronic states, with an open shell's net spin held. A strained one starts from the unstrained structure and magnetic order, so another form may come lower under strain. Dipoles come from the stress less the perfect supercell's, averaged over the defect's own symmetry. Charged formation energies have Kumagai and Oba's correction, with r²SCAN's static permittivity and its slope in the strain. Their dipoles take the band edge's own slope, in place of the program's estimated offset.", "known_error": "Against measurements, and as a share of their mean size, HSE06 missed the volumes of 12 dopants in Si, Ge, GaAs and diamond by 20% on average, the pressure shifts of 16 levels in Si, Ge, GaAs and InP by 19%, and the traceless dipoles of 6 defects in Si and diamond by 26%, with every clear sign right. Most of those levels' shifts are largely the band's own. No other host was checked, and so no oxide or nitride.", "definitions": "Strain and stress are positive in tension. The conventional cell's a lies along x and its b in the plane of x and y, and tensors are listed as xx, yy, zz, yz, xz and xy. The elastic dipole is minus the formation energy's slope in the strain, with the atoms' chemical potentials fixed. The relaxation volume is that energy's slope in the pressure, where 1 Å³ is 6.24 meV/GPa. It's the crystal's change of volume at a fixed number of sites. An atom's listed neighbours are only its nearest, and may leave out bonds that are over about a tenth longer. A charged defect's values depend on where its electrons go, and have the Fermi level tied to the valence band's top unless they name the conduction band. Where a strain splits either edge, dipoles and slopes take its mean, while the series takes the highest valence state and the lowest conduction one. Under biaxial strain the crystal is a film on the named plane with a free face, and under uniaxial stress a bar along the named direction with free sides, both by linear elasticity. The values hold only for the printed form and its copies under the host's symmetry. Any form on an unlike site or along an unlike bond wasn't strained, though it can lie close in energy and have slopes of the other sign.", "notes": ["All the methods share a supercell and k-point that needn't have the host's symmetry. Where an unpaired electron has nearly equal orbitals to choose from, that can pick one or turn the dipole."], "host_crystal": {"space_group": "R-3c", "a_b_c_Å": {"HSE06": [4.753, 4.753, 12.98], "DD-r²SCAN": [4.719, 4.719, 12.89], "r²SCAN": [4.759, 4.759, 12.996]}, "volume_per_atom_Å3": {"HSE06": 8.46, "DD-r²SCAN": 8.29, "r²SCAN": 8.5}, "bulk_modulus_GPa": {"HSE06": 258, "DD-r²SCAN": 277, "r²SCAN": 255}, "elastic_constants_in_HSE06_GPa": {"C11": 500, "C12": 166, "C13": 121, "C14": 21, "C24": -21, "C33": 503, "C44": 150, "C56": 21, "C66": 167}, "band_gap_eV": {"HSE06": 8.17, "DD-r²SCAN": 10.51, "r²SCAN": 7.15}, "gap_under_pressure_meV_per_GPa": {"HSE06": 51.3, "DD-r²SCAN": 50.2, "r²SCAN": 49.6, "G₀W₀": 56.8}, "dipole_to_add_per_unit_charge_for_the_conduction_band_in_HSE06_eV": [17.6, 17.6, 5.3, 0.0, 0.0, 0.0]}, "states": [{"charge": 1, "net_spin_μB": 0, "structure_in_HSE06": {"point_group_within_0.1_Å": "3", "in_words": "One Pb has 3 O at 2.02 Å, 3 O at 2.17 Å and 1 Al at 2.87 Å, and lies 0.15 Å from a site of Al, which in the perfect crystal has 6 neighbours at a mean 1.91 Å.", "nearest_atoms_Å": ["Pb 0.00 0.00 0.00", "O -0.85 1.68 0.73", "O -1.03 -1.58 0.73", "O 1.88 -0.10 0.73", "O 0.81 -1.29 -1.55", "O -1.52 -0.05 -1.55", "O 0.71 1.35 -1.55", "Al 0.00 0.00 -2.87"]}, "Bader_charges_and_volumes_in_HSE06": "Pb +2.27 e and 11.7 Å³; the perfect host's Al +2.59 e and 3.1 Å³; the perfect host's O -1.72 e and 12.0 Å³", "elastic_dipole_eV": {"HSE06": [19.0, 19.0, 22.4, 0.0, 0.0, 0.0], "DD-r²SCAN": [19.8, 19.8, 23.0, 0.0, 0.0, 0.0], "r²SCAN": [19.7, 19.7, 22.8, 0.0, 0.0, 0.0]}, "relaxation_volume_Å3": {"HSE06": 12.6, "DD-r²SCAN": 12.1, "r²SCAN": 13.0}, "relaxation_volume_with_the_Fermi_level_at_the_conduction_band_Å3": {"HSE06": 20.8, "DD-r²SCAN": 20.2, "r²SCAN": 21.0}, "slopes_of_the_formation_energy": {"meV_per_%_of_biaxial_strain": {"(0 0 1)": {"HSE06": -272, "DD-r²SCAN": -286, "r²SCAN": -286}}, "meV_per_%_of_strain_under_uniaxial_stress": {"[1 0 0]": {"HSE06": -95, "DD-r²SCAN": -101, "r²SCAN": -101}}}}, {"charge": 0, "net_spin_μB": 1, "structure_in_HSE06": {"point_group_within_0.04_Å": "3", "in_words": "One Pb has 3 O at 2.10 Å and 3 O at 2.33 Å, and lies 0.33 Å from a site of Al, which in the perfect crystal has 6 neighbours at a mean 1.91 Å. The host's other largest moves are O by 0.38 Å, O by 0.38 Å and O by 0.38 Å. The largest moments, in μB, are 0.32 on Pb, 0.15 on O, 0.15 on O and 0.15 on O.", "nearest_atoms_Å": ["Pb 0.00 0.00 0.00", "O -0.92 1.81 0.54", "O -1.11 -1.70 0.54", "O 2.03 -0.11 0.54", "O 0.82 -1.30 -1.74", "O -1.54 -0.06 -1.74", "O 0.72 1.36 -1.74"]}, "Bader_charges_and_volumes_in_HSE06": "Pb +1.79 e and 13.6 Å³", "elastic_dipole_eV": {"HSE06": [28.3, 28.3, 18.3, 0.0, 0.0, 0.0], "DD-r²SCAN": [29.8, 29.8, 18.6, 0.0, 0.0, 0.0], "r²SCAN": [28.7, 28.7, 18.5, 0.0, 0.0, 0.0]}, "relaxation_volume_Å3": {"HSE06": 15.4, "DD-r²SCAN": 14.9, "r²SCAN": 15.7}, "slopes_of_the_formation_energy": {"meV_per_%_of_biaxial_strain": {"(0 0 1)": {"HSE06": -478, "DD-r²SCAN": -507, "r²SCAN": -487}}, "meV_per_%_of_strain_under_uniaxial_stress": {"[1 0 0]": {"HSE06": -168, "DD-r²SCAN": -179, "r²SCAN": -172}}}}, {"charge": -1, "net_spin_μB": 0, "structure_in_HSE06": {"point_group_within_0.1_Å": "3", "in_words": "One Pb has 3 O at 2.19 Å and 3 O at 2.46 Å, and lies 0.48 Å from a site of Al, which in the perfect crystal has 6 neighbours at a mean 1.91 Å. The host's other largest moves are O by 0.50 Å, O by 0.50 Å and O by 0.50 Å.", "nearest_atoms_Å": ["Pb 0.00 0.00 0.00", "O -0.97 1.92 0.39", "O -1.18 -1.80 0.39", "O 2.15 -0.12 0.39", "O 0.82 -1.31 -1.91", "O -1.55 -0.06 -1.91", "O 0.73 1.37 -1.91"]}, "Bader_charges_and_volumes_in_HSE06": "Pb +1.40 e and 15.1 Å³", "elastic_dipole_eV": {"HSE06": [38.9, 38.9, 16.7, 0.0, 0.0, 0.0], "DD-r²SCAN": [41.1, 41.1, 17.5, 0.0, 0.0, 0.0], "r²SCAN": [38.8, 38.8, 16.6, 0.0, 0.0, 0.0]}, "relaxation_volume_Å3": {"HSE06": 19.3, "DD-r²SCAN": 18.9, "r²SCAN": 19.4}, "relaxation_volume_with_the_Fermi_level_at_the_conduction_band_Å3": {"HSE06": 11.0, "DD-r²SCAN": 10.9, "r²SCAN": 11.5}, "slopes_of_the_formation_energy": {"meV_per_%_of_biaxial_strain": {"(0 0 1)": {"HSE06": -696, "DD-r²SCAN": -738, "r²SCAN": -699}}, "meV_per_%_of_strain_under_uniaxial_stress": {"[1 0 0]": {"HSE06": -244, "DD-r²SCAN": -260, "r²SCAN": -246}}}}], "levels": [{"transition": "(+1/0)", "above_the_valence_band_eV": {"HSE06": 4.17, "DD-r²SCAN": 5.37, "r²SCAN": 3.29}, "growth_of_its_distance_from_the_valence_band_meV_per_GPa": {"HSE06": 18, "DD-r²SCAN": 18, "r²SCAN": 17}, "growth_of_its_distance_from_the_conduction_band_meV_per_GPa": {"HSE06": 34, "DD-r²SCAN": 33, "r²SCAN": 33}}, {"transition": "(0/-1)", "above_the_valence_band_eV": {"HSE06": 4.32, "DD-r²SCAN": 5.54, "r²SCAN": 3.55}, "growth_of_its_distance_from_the_valence_band_meV_per_GPa": {"HSE06": 24, "DD-r²SCAN": 25, "r²SCAN": 23}, "growth_of_its_distance_from_the_conduction_band_meV_per_GPa": {"HSE06": 27, "DD-r²SCAN": 25, "r²SCAN": 27}}], "agreement_of_the_methods": "Each of the defect's volumes and slopes has 3 methods. Of the 15 that aren't close to zero, they agree on every sign, and their range is a median 6% of the largest size. They agree on the order of the charges' volumes.", "series_in_HSE06": {"hydrostatic_pressure": {"volume_change_%": [-1.5, 0.0, 1.5], "pressure_GPa": [3.99, 0.0, -3.74], "band_gap_eV": [8.369, 8.17, 7.973], "charge_+1": {"change_in_formation_energy_meV": [307, 0, -298], "the_same_at_the_conduction_band_meV": [506, 0, -495], "mean_distance_from_Pb_to_its_6_nearest_O_Å": [2.088, 2.095, 2.103]}, "charge_0": {"change_in_formation_energy_meV": [375, 0, -367], "mean_distance_from_Pb_to_its_6_nearest_O_Å": [2.204, 2.212, 2.221]}, "charge_-1": {"change_in_formation_energy_meV": [468, 0, -459], "mean_distance_from_Pb_to_its_3_nearest_O_Å": [2.177, 2.187, 2.197]}, "(+1/0)_above_the_valence_band_eV": [4.242, 4.174, 4.105], "(0/-1)_above_the_valence_band_eV": [4.416, 4.324, 4.231]}, "biaxial_strain_on_(0 0 1)": {"strain_%": [-2.0, -1.0, 0.0, 1.0, 2.0], "stress_GPa": [-13.01, -6.29, 0.0, 5.88, 11.37], "volume_change_per_unit_strain": 1.52, "band_gap_eV": [8.594, 8.408, 8.17, 7.843, 7.519], "rise_of_the_valence_top_beyond_its_mean_slope_meV": [222, 88, 0, -2, -6], "charge_+1": {"change_in_formation_energy_meV": [790, 365, 0, -267, -525], "the_same_at_the_conduction_band_meV": [1214, 603, 0, -594, -1176], "mean_distance_from_Pb_to_its_6_nearest_O_Å": [2.077, 2.086, 2.095, 2.105, 2.114]}, "charge_0": {"change_in_formation_energy_meV": [988, 486, 0, -470, -925], "mean_distance_from_Pb_to_its_6_nearest_O_Å": [2.191, 2.201, 2.212, 2.223, 2.234]}, "charge_-1": {"change_in_formation_energy_meV": [1205, 617, 0, -684, -1348], "mean_distance_from_Pb_to_its_3_nearest_O_Å": [2.16, 2.173, 2.187, 2.2, 2.214]}, "(+1/0)_above_the_valence_band_eV": [4.372, 4.295, 4.174, 3.971, 3.774], "(0/-1)_above_the_valence_band_eV": [4.541, 4.455, 4.324, 4.109, 3.901]}, "uniaxial_stress_along_[1 0 0]": {"strain_%": [-1.0, 0.0, 1.0], "stress_GPa": [-4.3, 0.0, 4.23], "volume_change_per_unit_strain": 0.53, "band_gap_eV": [8.242, 8.17, 8.053], "rise_of_the_valence_top_beyond_its_mean_slope_meV": [40, 0, 0], "charge_+1": {"change_in_formation_energy_meV": [136, 0, -95], "the_same_at_the_conduction_band_meV": [208, 0, -212], "mean_distance_from_Pb_to_its_6_nearest_O_Å": [2.092, 2.095, 2.099]}, "charge_0": {"change_in_formation_energy_meV": [168, 0, -167], "mean_distance_from_Pb_to_its_6_nearest_O_Å": [2.208, 2.212, 2.216]}, "charge_-1": {"change_in_formation_energy_meV": [203, 0, -244], "mean_distance_from_Pb_to_its_3_nearest_O_Å": [2.182, 2.187, 2.192]}, "(+1/0)_above_the_valence_band_eV": [4.206, 4.174, 4.101], "(0/-1)_above_the_valence_band_eV": [4.359, 4.324, 4.247]}}, "run_times": ["HSE06 relaxation and search for lower states of the perfect supercell, in the DFT code (190 atoms): 35 s on one H200.", "HSE06 relaxation and search for lower states, in the DFT code, 3 runs (190 atoms): 25 to 29 s each on one H100.", "HSE06 relaxations and searches for lower states under strain of the perfect supercell, in the DFT code (190 atoms): 43 s on one H100.", "HSE06 relaxations and searches for lower states under strain of the perfect supercell, in the DFT code, 2 runs (190 atoms): 41 to 74 s each on one H200.", "HSE06 relaxations and searches for lower states under strain, in the DFT code, 3 runs (190 atoms): 139 to 148 s each on one H100.", "DD-r²SCAN relaxation and search for lower states of the perfect supercell, in the DFT code (190 atoms): 36 s on one H200.", "DD-r²SCAN relaxation and search for lower states, in the DFT code, 3 runs (190 atoms): 33 to 38 s each on one H100.", "r²SCAN relaxation and search for lower states of the perfect supercell, in the DFT code (190 atoms): 118 s on 8 vCPUs (AMD EPYC).", "r²SCAN relaxation and search for lower states, in the DFT code, 3 runs (190 atoms): 107 to 730 s each on 8 vCPUs (AMD EPYC, Intel Xeon)."]}